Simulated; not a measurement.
{"series": "Local modes of C_Al–N_O in α-Al₂O₃, by charge", "what_changes": "the charge", "about": "These values are gathered from the members' own records, and the series may have further members that aren't given here. A pair of members is compared in the methods that have both. The methods disagree on it if two put it in opposite orders, each by more than any stated margin, and it's otherwise too close to tell if one is within that margin. Signs are counted likewise. A percentage is null where the mean size is within the margin. Agreement between methods doesn't show that they're right.", "quantities": [{"quantity": "the harmonic wavenumber of the highest local vibrational mode of the defect's light atoms and their neighbours, in cm⁻¹", "methods_and_checks": ["Plane-wave PAW DFT in VASP, by finite displacements, in cells of 64 to 224 sites. Each method relaxes the defect itself, on one fixed lattice. A mode counts as local only outside the host's phonon bands, so a defect with none may still vibrate faster than one whose mode lies in a gap between them. Another method's value is for the mode that is highest in r²SCAN, though it may not be that method's own highest. It's r²SCAN's value times their ratio, which may be from a smaller cell or fewer k-points. A small v is a vacancy. For modes of heavier atoms, r²SCAN passed a check against 45 measured lines in semiconductors, with none in an oxide. It found no mode for one. Its harmonic values of the rest were 2.0% off on average and 9% at worst, and its changes between defects in one host were 8% off, with the right sign in 269 of the 270 that were over 3%. HSE06 was about 2% off, and PBEsol and RPBE 3 to 4% too low."], "members": [{"member": "-2", "note": "In r²SCAN it lies 103% above the host's phonon bands. The light atom with the largest share is N (50%), which is nearest to C at 1.22 Å and Al at 1.91 Å.", "r²SCAN": 1780.0, "HSE06": 1853.0, "PBEsol": 1691.0, "RPBE": 1694.0}, {"member": "0", "note": "In r²SCAN it lies 72% above the host's phonon bands. The light atom with the largest share is C (63%), which is nearest to N at 1.29 Å and O at 1.36 Å.", "r²SCAN": 1506.0, "HSE06": 1530.0, "PBEsol": 1498.0, "RPBE": 1492.0}], "agreement": {"margin": 10.0, "all methods": {"on_each_member's_sign": {"agree": 2, "disagree": 0}, "on_each_pair's_order": {"agree": 1, "disagree": 0}}, "HSE06 against r²SCAN": {"on_each_member's_sign": {"agree": 2, "disagree": 0}, "on_each_pair's_order": {"agree": 1, "disagree": 0}, "mean_difference": 48.5, "mean_absolute_difference_as_percent_of_the_mean_size": 3.0, "mean_absolute_difference_in_changes_between_members_as_percent_of_their_mean_size": 17.9}, "PBEsol against r²SCAN": {"on_each_member's_sign": {"agree": 2, "disagree": 0}, "on_each_pair's_order": {"agree": 1, "disagree": 0}, "mean_difference": -48.5, "mean_absolute_difference_as_percent_of_the_mean_size": 3.0, "mean_absolute_difference_in_changes_between_members_as_percent_of_their_mean_size": 29.6}, "RPBE against r²SCAN": {"on_each_member's_sign": {"agree": 2, "disagree": 0}, "on_each_pair's_order": {"agree": 1, "disagree": 0}, "mean_difference": -50.0, "mean_absolute_difference_as_percent_of_the_mean_size": 3.0, "mean_absolute_difference_in_changes_between_members_as_percent_of_their_mean_size": 26.3}}}]}